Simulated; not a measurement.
{"material": "Cm InGa₃N₄(010) [wurtzite (11-20)] on Fm-3m MgS(100)", "family": "junctions of semiconductors and insulators", "design": {"substrate": "MgS", "film": "InGa3N4", "fit": 1}, "method": "One abrupt interface between two stoichiometric slabs in vacuum, at 0 K, with the film strained to the substrate. Indices are on the axes of each space group's standard setting. Each crystal was relaxed beforehand in r²SCAN+rVV10 in VASP. The learned potential PET-MAD ranked its faces and endings, and with D3 chose the arrangement, and but for magnetic metals and some other magnets set the film's thinning and inner displacements and each slab's far face, which DFT holds as they are. r²SCAN+rVV10 in our DFT code (PAW, 480 eV, dipole correction) relaxed up to 6 Å on each side of the interface, and the same atoms of each slab alone, for up to three pairs of endings. The values are those of the pair with the highest work of separation less the cost of its two cuts, which is the potential's less what the bare slabs gain in DFT. Band edges are those of the unstrained bulk crystals in HSE06, plus any spin–orbit shift from r²SCAN in VASP, lined up by the atoms' potentials in each slab's middle, and followed to the interface along any field there.", "check_against_measurements": {"summary": "The valence offsets were compared with published measurements on 103 pairs, whatever face was measured, and the conduction offsets on 40, many of them derived from measured gaps. They were 0.91 and 0.93 eV off (root mean square). Half of the valence offsets were within 0.38 eV, but 19 missed by over 1 eV, and the worst by 3.9 eV. Sorted afterwards, those with a face that is said to be made neutral by a partly filled plane, or with a warning of a field, did no better than predicting no change, and those with a gap of over 6 eV were about 1.2 eV off. The work and the dipole are unchecked. About a fifth of the library was added after this comparison: most of its magnets, ordered alloys and semimetals, every crystal of over 24 atoms, and those with Pr, Nd or a noble gas.", "properties": {"valence offset": {"bar": "missed, with a mean error in a change of 0.92 eV, against a bar of 0.35 and 1.76 for predicting no change", "least_change_taken_as_resolved": "0.95 eV"}, "conduction offset": {"bar": "missed, with a mean error in a change of 0.70 eV, against a bar of 0.35 and 1.42 for predicting no change", "least_change_taken_as_resolved": "0.95 eV"}}}, "known_limit": "Our DFT code often warns that a k-mesh, which is shifted off Γ, lacks the crystal's symmetry. For 107 bulk crystals with that warning, the HSE06 gaps were within 0.1 eV of VASP's. Its effect on the slabs is untested.", "warnings": ["InGa₃N₄ is a small ordered cell, which stands for a crystal whose mixed atoms are usually disordered. Its gap and band edges may differ from a random one's by a few tenths of an eV.", "Nothing tests how far the two crystals would react in time, or whether this interface could be grown. Other faces, endings or oxygen contents can give very different values."], "substrate": {"formula": "MgS", "space_group": "Fm-3m", "lattice_lengths_A": [5.18, 5.18, 5.18], "face": "(100)", "cells_in_the_ending": 1, "outer_planes_before_relaxing": "MgS, MgS at 2.6 Å", "on_the_relaxed_bare_face": "each element's outermost atom lies at a depth of 0.0 Å for S and 0.2 Å for Mg", "hse06_gap_eV": 3.83, "r2scan_rvv10_gap_without_spin_orbit_coupling_eV": 3.46, "spin_orbit_coupling_included": false, "bare_ionisation_energy_eV": 5.99, "bare_electron_affinity_eV": 2.16}, "film": {"formula": "InGa3N4", "space_group": "Cm", "lattice_lengths_A": [12.058, 3.263, 5.677], "face": "(010)", "cells_in_the_ending": 1, "outer_planes_before_relaxing": "InGa₃N₄, InGa₃N₄ at 1.6 Å", "on_the_relaxed_bare_face": "each element's outermost atom lies at a depth of 0.0 Å for N, 0.1 Å for In and 0.4 Å for Ga", "note": "The lattice lengths are the unstrained crystal's, and the bare levels the strained film's.", "hse06_gap_eV": 2.19, "r2scan_rvv10_gap_without_spin_orbit_coupling_eV": 1.36, "spin_orbit_coupling_included": true, "bare_ionisation_energy_eV": 6.19, "bare_electron_affinity_eV": 4.0}, "fit": "2 cells of InGa₃N₄(010) on 9 of MgS(100), with [001] along [011], in 120.8 Å² and 350 atoms; the film is strained by +3.0% and −3.2% in the plane and +0.5% along its normal", "values": {"valence_offset_eV": 0.07, "conduction_offset_eV": -1.58, "work_of_separation_J_per_m2": 0.54, "shortest_distance_across_A": 2.24, "interface_dipole_eV": 0.27, "alignment": "between types I and II, as the two valence edges are nearly level"}, "standard_errors": {}, "definitions": {"valence_offset_eV": "The film's valence edge less the substrate's.", "conduction_offset_eV": "The film's conduction edge less the substrate's.", "work_of_separation_J_per_m2": "The energy to part the interface into two relaxed slabs, with the film still strained.", "shortest_distance_across_A": "The shortest distance between an atom of the substrate and one of the film.", "interface_dipole_eV": "How far joining raises the film's levels against the substrate's, from where a common vacuum level puts them."}, "search": ["the learned potential PET-MAD, with D3's dispersion, relaxed 32 placings, and has a work of separation of 0.53 J/m² for this one", "MgS ends, before relaxing and in one cell of its face, in MgS, MgS at 2.6 Å", "InGa₃N₄ ends, before relaxing and in one cell of its face, in InGa₃N₄, InGa₃N₄ at 1.6 Å", "InGa₃N₄'s indices are on its ordered cell's axes, and its (010) is the (11-20) face of its parent wurtzite"], "other_endings": [], "bonding": "shortest distance across 2.24 Å (N–Mg, the film's atom first); contacts within 1.17 times their covalent radii and 0.7 Å of both atoms' shortest: N–Mg 2.5 per nm² at 2.24–2.33 Å, In–S 1.7 per nm² at 2.58–2.69 Å, In–Mg 0.8 per nm² at 3.23 Å", "structure": {"cell_A": [[10.989, 0.0, 0.0], [0.0, 10.989, 0.0], [0.0, 0.0, 53.76]], "symbols": "Mg S Mg S Mg S Mg S Mg S Mg S Mg S Mg S Mg S Mg S Mg S Mg S Mg S Mg S Mg S Mg S Mg S Mg S Mg S Mg S Mg S Mg S Mg S Mg S Mg S Mg S Mg S Mg S Mg S Mg S Mg S Mg S Mg S Mg S Mg S Mg S Mg S Mg S Mg S Mg S Mg S Mg S Mg S Mg S Mg S Mg S Mg S Mg S Mg S Mg S Mg S Mg S Mg S Mg S Mg S Mg S Mg S Mg S Mg S Mg S Mg S Mg S Mg S In Ga Ga Ga N N N N In Ga Ga Ga N N N N In Ga Ga Ga N N N N In Ga Ga Ga N N N N In Ga Ga Ga N N N N In Ga Ga Ga N N N N In Ga Ga Ga N N N N In Ga Ga Ga N N N N In Ga Ga Ga N N N N In Ga Ga Ga N N N N In Ga Ga Ga N N N N In Ga Ga Ga N N N N In Ga Ga Ga N N N N In Ga Ga Ga N N N N In Ga Ga Ga N N N N In Ga Ga Ga N N N N In Ga Ga Ga N N N N In Ga Ga Ga N N N N In Ga Ga Ga N N N N In Ga Ga Ga N N N N In Ga Ga Ga N N N N In Ga Ga Ga N N N N In Ga Ga Ga N N N N In Ga Ga Ga N N N N In Ga Ga Ga N N N N In Ga Ga Ga N N N N In Ga Ga Ga N N N N In Ga Ga Ga N N N N", "substrate_atoms": 126, "positions_from_the_learned_potential_A": [[3.66, 3.66, 7.1], [1.83, 1.83, 6.92], [1.83, 1.83, 9.53], [10.99, 3.66, 9.61], [0.0, 0.0, 12.17], [1.83, 1.83, 12.17], [1.83, 1.83, 14.76], [3.66, 10.99, 14.76], [0.0, 0.0, 17.35], [1.83, 1.83, 17.35], [1.8, 1.9, 19.99], [0.0, 10.96, 19.93], [0.02, 10.89, 22.37], [1.86, 1.88, 22.52], [3.66, 7.32, 7.1], [1.83, 5.49, 6.92], [1.83, 5.49, 9.53], [10.99, 7.32, 9.61], [0.0, 3.66, 12.17], [1.83, 5.49, 12.17], [1.83, 5.49, 14.76], [3.66, 3.66, 14.76], [0.0, 3.66, 17.35], [1.83, 5.49, 17.35], [1.79, 5.46, 19.93], [10.94, 3.66, 19.93], [10.96, 3.85, 23.01], [1.83, 5.51, 22.42], [3.66, 10.99, 7.1], [1.83, 9.15, 6.92], [1.83, 9.16, 9.53], [10.99, 10.99, 9.61], [0.0, 7.33, 12.17], [1.83, 9.16, 12.17], [1.83, 9.16, 14.76], [3.66, 7.33, 14.76], [0.0, 7.33, 17.35], [1.83, 9.16, 17.35], [1.85, 9.16, 19.92], [10.99, 7.37, 19.93], [0.0, 7.36, 22.4], [1.85, 9.16, 22.77], [7.32, 3.66, 7.1], [5.49, 1.83, 6.92], [5.49, 1.83, 9.53], [3.66, 3.66, 9.61], [3.66, 0.0, 12.17], [5.49, 1.83, 12.17], [5.49, 1.83, 14.76], [7.33, 0.0, 14.76], [3.66, 0.0, 17.35], [5.49, 1.83, 17.35], [5.5, 1.78, 19.9], [3.66, 10.99, 19.93], [3.61, 10.95, 22.41], [5.48, 1.85, 22.61], [7.32, 7.32, 7.1], [5.49, 5.49, 6.92], [5.49, 5.49, 9.53], [3.66, 7.32, 9.61], [3.66, 3.66, 12.17], [5.49, 5.49, 12.17], [5.49, 5.49, 14.76], [7.33, 3.66, 14.76], [3.66, 3.66, 17.35], [5.49, 5.49, 17.35], [5.5, 5.55, 19.95], [3.71, 3.65, 19.88], [3.62, 3.72, 22.37], [5.43, 5.49, 22.5], [7.32, 10.99, 7.1], [5.49, 9.15, 6.92], [5.49, 9.16, 9.53], [3.66, 10.99, 9.61], [3.66, 7.33, 12.17], [5.49, 9.16, 12.17], [5.49, 9.16, 14.76], [7.33, 7.33, 14.76], [3.66, 7.33, 17.35], [5.49, 9.16, 17.35], [5.58, 9.16, 20.04], [3.64, 7.36, 19.91], [3.66, 7.35, 22.4], [5.51, 9.18, 22.56], [10.99, 3.66, 7.1], [9.16, 1.83, 6.92], [9.16, 1.83, 9.53], [7.33, 3.66, 9.61], [7.33, 0.0, 12.17], [9.16, 1.83, 12.17], [9.16, 1.83, 14.76], [10.99, 10.99, 14.76], [7.33, 0.0, 17.35], [9.16, 1.83, 17.35], [9.21, 1.83, 19.92], [7.36, 0.06, 20.02], [7.44, 0.09, 22.99], [9.34, 1.8, 22.88], [10.99, 7.32, 7.1], [9.16, 5.49, 6.92], [9.16, 5.49, 9.53], [7.33, 7.32, 9.61], [7.33, 3.66, 12.17], [9.16, 5.49, 12.17], [9.16, 5.49, 14.76], [10.99, 3.66, 14.76], [7.33, 3.66, 17.35], [9.16, 5.49, 17.35], [9.17, 5.51, 19.98], [7.34, 3.62, 19.94], [7.28, 3.77, 22.35], [9.15, 5.49, 22.59], [10.99, 10.99, 7.1], [9.16, 9.15, 6.92], [9.16, 9.16, 9.53], [7.33, 10.99, 9.61], [7.33, 7.33, 12.17], [9.16, 9.16, 12.17], [9.16, 9.16, 14.76], [10.99, 7.33, 14.76], [7.33, 7.33, 17.35], [9.16, 9.16, 17.35], [9.06, 9.14, 20.04], [7.33, 7.3, 19.93], [7.32, 7.17, 23.01], [9.12, 9.13, 22.66], [2.68, 7.14, 46.69], [4.21, 9.92, 46.4], [2.82, 1.62, 46.43], [4.25, 4.42, 46.36], [2.53, 9.18, 46.64], [4.39, 0.72, 46.84], [2.65, 3.47, 46.51], [4.53, 6.22, 46.69], [5.37, 1.55, 45.16], [1.68, 4.25, 45.02], [10.83, 6.98, 45.09], [1.65, 9.8, 45.05], [5.34, 3.69, 44.97], [1.6, 6.2, 45.13], [10.81, 9.05, 45.03], [1.82, 0.79, 45.02], [2.55, 7.05, 43.43], [4.42, 9.75, 43.36], [2.63, 1.51, 43.38], [4.43, 4.34, 43.35], [2.55, 9.2, 43.38], [4.38, 0.72, 43.44], [2.6, 3.56, 43.37], [4.55, 6.32, 43.41], [5.31, 1.57, 41.76], [1.69, 4.24, 41.76], [10.85, 7.0, 41.76], [1.68, 9.84, 41.76], [5.31, 3.72, 41.76], [1.6, 6.2, 41.76], [10.84, 9.04, 41.76], [1.8, 0.83, 41.76], [2.57, 7.07, 40.12], [4.44, 9.74, 40.12], [2.61, 1.51, 40.12], [4.43, 4.34, 40.12], [2.57, 9.21, 40.12], [4.35, 0.7, 40.12], [2.6, 3.55, 40.12], [4.54, 6.32, 40.12], [5.31, 1.57, 38.48], [1.69, 4.24, 38.48], [10.85, 7.0, 38.48], [1.68, 9.84, 38.48], [5.31, 3.72, 38.48], [1.6, 6.2, 38.48], [10.84, 9.04, 38.48], [1.8, 0.83, 38.48], [2.57, 7.07, 36.84], [4.44, 9.74, 36.84], [2.61, 1.51, 36.84], [4.43, 4.34, 36.84], [2.57, 9.21, 36.84], [4.35, 0.7, 36.84], [2.6, 3.55, 36.84], [4.54, 6.32, 36.84], [5.31, 1.57, 35.2], [1.69, 4.24, 35.2], [10.85, 7.0, 35.2], [1.68, 9.84, 35.2], [5.31, 3.72, 35.2], [1.6, 6.2, 35.2], [10.84, 9.04, 35.2], [1.8, 0.83, 35.2], [2.57, 7.07, 33.56], [4.44, 9.74, 33.56], [2.61, 1.51, 33.56], [4.43, 4.34, 33.56], [2.57, 9.21, 33.56], [4.35, 0.7, 33.56], [2.6, 3.55, 33.56], [4.54, 6.32, 33.56], [5.31, 1.57, 31.92], [1.69, 4.24, 31.92], [10.85, 7.0, 31.92], [1.68, 9.84, 31.92], [5.31, 3.72, 31.92], [1.6, 6.2, 31.92], [10.84, 9.04, 31.92], [1.8, 0.83, 31.92], [2.57, 7.07, 30.28], [4.44, 9.74, 30.28], [2.61, 1.51, 30.28], [4.43, 4.34, 30.28], [2.57, 9.21, 30.28], [4.35, 0.7, 30.28], [2.6, 3.55, 30.28], [4.54, 6.32, 30.28], [5.3, 1.56, 28.59], [1.66, 4.24, 28.69], [10.86, 7.0, 28.67], [1.66, 9.84, 28.68], [5.33, 3.7, 28.68], [1.61, 6.2, 28.62], [10.83, 9.05, 28.67], [1.78, 0.83, 28.65], [2.64, 7.08, 26.98], [4.39, 9.78, 27.08], [2.55, 1.46, 26.95], [4.42, 4.27, 27.05], [2.58, 9.19, 27.08], [4.35, 0.74, 26.87], [2.59, 3.53, 27.04], [4.56, 6.24, 27.08], [5.34, 1.63, 25.19], [1.55, 4.43, 25.69], [0.09, 7.12, 25.7], [1.53, 9.85, 25.59], [5.3, 3.69, 25.47], [1.68, 6.25, 25.31], [10.89, 8.94, 25.57], [1.72, 0.69, 25.43], [8.17, 7.14, 46.69], [9.71, 9.92, 46.4], [8.32, 1.62, 46.43], [9.74, 4.42, 46.36], [8.02, 9.18, 46.64], [9.89, 0.72, 46.84], [8.14, 3.47, 46.51], [10.03, 6.22, 46.69], [10.86, 1.55, 45.16], [7.18, 4.25, 45.02], [5.33, 6.98, 45.09], [7.14, 9.8, 45.05], [10.84, 3.69, 44.97], [7.09, 6.2, 45.13], [5.31, 9.05, 45.03], [7.31, 0.79, 45.02], [8.05, 7.05, 43.43], [9.92, 9.75, 43.36], [8.12, 1.51, 43.38], [9.92, 4.34, 43.35], [8.04, 9.2, 43.38], [9.87, 0.72, 43.44], [8.1, 3.56, 43.37], [10.04, 6.32, 43.41], [10.81, 1.57, 41.76], [7.19, 4.24, 41.76], [5.35, 7.0, 41.76], [7.18, 9.84, 41.76], [10.81, 3.72, 41.76], [7.1, 6.2, 41.76], [5.35, 9.04, 41.76], [7.29, 0.83, 41.76], [8.06, 7.07, 40.12], [9.94, 9.74, 40.12], [8.1, 1.51, 40.12], [9.92, 4.34, 40.12], [8.06, 9.21, 40.12], [9.84, 0.7, 40.12], [8.1, 3.55, 40.12], [10.04, 6.32, 40.12], [10.81, 1.57, 38.48], [7.19, 4.24, 38.48], [5.35, 7.0, 38.48], [7.18, 9.84, 38.48], [10.81, 3.72, 38.48], [7.1, 6.2, 38.48], [5.35, 9.04, 38.48], [7.29, 0.83, 38.48], [8.06, 7.07, 36.84], [9.94, 9.74, 36.84], [8.1, 1.51, 36.84], [9.92, 4.34, 36.84], [8.06, 9.21, 36.84], [9.84, 0.7, 36.84], [8.1, 3.55, 36.84], [10.04, 6.32, 36.84], [10.81, 1.57, 35.2], [7.19, 4.24, 35.2], [5.35, 7.0, 35.2], [7.18, 9.84, 35.2], [10.81, 3.72, 35.2], [7.1, 6.2, 35.2], [5.35, 9.04, 35.2], [7.29, 0.83, 35.2], [8.06, 7.07, 33.56], [9.94, 9.74, 33.56], [8.1, 1.51, 33.56], [9.92, 4.34, 33.56], [8.06, 9.21, 33.56], [9.84, 0.7, 33.56], [8.1, 3.55, 33.56], [10.04, 6.32, 33.56], [10.81, 1.57, 31.92], [7.19, 4.24, 31.92], [5.35, 7.0, 31.92], [7.18, 9.84, 31.92], [10.81, 3.72, 31.92], [7.1, 6.2, 31.92], [5.35, 9.04, 31.92], [7.29, 0.83, 31.92], [8.06, 7.07, 30.28], [9.94, 9.74, 30.28], [8.1, 1.51, 30.28], [9.92, 4.34, 30.28], [8.06, 9.21, 30.28], [9.84, 0.7, 30.28], [8.1, 3.55, 30.28], [10.04, 6.32, 30.28], [10.77, 1.55, 28.56], [7.19, 4.25, 28.66], [5.39, 7.02, 28.69], [7.18, 9.85, 28.7], [10.78, 3.7, 28.61], [7.14, 6.21, 28.57], [5.35, 9.06, 28.69], [7.3, 0.84, 28.58], [8.13, 7.07, 26.88], [9.93, 9.77, 27.01], [8.06, 1.46, 26.84], [9.93, 4.28, 26.9], [8.09, 9.18, 27.09], [9.83, 0.74, 26.84], [8.08, 3.57, 26.93], [10.04, 6.25, 27.02], [10.84, 1.59, 25.14], [6.95, 4.49, 25.64], [5.5, 7.11, 25.7], [6.94, 9.86, 25.75], [10.88, 3.71, 25.26], [7.11, 6.33, 25.12], [5.34, 8.93, 25.65], [7.22, 0.62, 25.23]], "relaxed_positions_A": [[3.66, 3.66, 7.1], [1.83, 1.83, 6.92], [1.83, 1.83, 9.53], [10.99, 3.66, 9.61], [0.0, 0.0, 12.17], [1.83, 1.83, 12.17], [1.83, 1.83, 14.76], [3.66, 10.99, 14.76], [0.0, 0.0, 17.35], [1.83, 1.83, 17.35], [1.8, 1.9, 19.99], [0.01, 10.95, 19.96], [0.04, 10.89, 22.4], [1.87, 1.88, 22.53], [3.66, 7.32, 7.1], [1.83, 5.49, 6.92], [1.83, 5.49, 9.53], [10.99, 7.32, 9.61], [0.0, 3.66, 12.17], [1.83, 5.49, 12.17], [1.83, 5.49, 14.76], [3.66, 3.66, 14.76], [0.0, 3.66, 17.35], [1.83, 5.49, 17.35], [1.8, 5.45, 19.94], [10.94, 3.66, 19.93], [10.97, 3.85, 23.05], [1.83, 5.5, 22.43], [3.66, 10.99, 7.1], [1.83, 9.15, 6.92], [1.83, 9.16, 9.53], [10.99, 10.99, 9.61], [0.0, 7.33, 12.17], [1.83, 9.16, 12.17], [1.83, 9.16, 14.76], [3.66, 7.33, 14.76], [0.0, 7.33, 17.35], [1.83, 9.16, 17.35], [1.85, 9.16, 19.85], [11.0, 7.38, 19.96], [0.0, 7.35, 22.43], [1.87, 9.17, 22.95], [7.32, 3.66, 7.1], [5.49, 1.83, 6.92], [5.49, 1.83, 9.53], [3.66, 3.66, 9.61], [3.66, 0.0, 12.17], [5.49, 1.83, 12.17], [5.49, 1.83, 14.76], [7.33, 0.0, 14.76], [3.66, 0.0, 17.35], [5.49, 1.83, 17.35], [5.5, 1.78, 19.89], [3.65, 10.98, 19.95], [3.62, 10.95, 22.43], [5.48, 1.84, 22.62], [7.32, 7.32, 7.1], [5.49, 5.49, 6.92], [5.49, 5.49, 9.53], [3.66, 7.32, 9.61], [3.66, 3.66, 12.17], [5.49, 5.49, 12.17], [5.49, 5.49, 14.76], [7.33, 3.66, 14.76], [3.66, 3.66, 17.35], [5.49, 5.49, 17.35], [5.5, 5.55, 19.95], [3.71, 3.65, 19.89], [3.62, 3.72, 22.38], [5.42, 5.49, 22.52], [7.32, 10.99, 7.1], [5.49, 9.15, 6.92], [5.49, 9.16, 9.53], [3.66, 10.99, 9.61], [3.66, 7.33, 12.17], [5.49, 9.16, 12.17], [5.49, 9.16, 14.76], [7.33, 7.33, 14.76], [3.66, 7.33, 17.35], [5.49, 9.16, 17.35], [5.58, 9.15, 20.04], [3.63, 7.37, 19.93], [3.66, 7.34, 22.43], [5.52, 9.17, 22.57], [10.99, 3.66, 7.1], [9.16, 1.83, 6.92], [9.16, 1.83, 9.53], [7.33, 3.66, 9.61], [7.33, 0.0, 12.17], [9.16, 1.83, 12.17], [9.16, 1.83, 14.76], [10.99, 10.99, 14.76], [7.33, 0.0, 17.35], [9.16, 1.83, 17.35], [9.21, 1.83, 19.9], [7.36, 0.06, 20.03], [7.43, 0.09, 23.0], [9.35, 1.79, 22.91], [10.99, 7.32, 7.1], [9.16, 5.49, 6.92], [9.16, 5.49, 9.53], [7.33, 7.32, 9.61], [7.33, 3.66, 12.17], [9.16, 5.49, 12.17], [9.16, 5.49, 14.76], [10.99, 3.66, 14.76], [7.33, 3.66, 17.35], [9.16, 5.49, 17.35], [9.17, 5.51, 19.98], [7.34, 3.61, 19.96], [7.28, 3.77, 22.37], [9.15, 5.48, 22.6], [10.99, 10.99, 7.1], [9.16, 9.15, 6.92], [9.16, 9.16, 9.53], [7.33, 10.99, 9.61], [7.33, 7.33, 12.17], [9.16, 9.16, 12.17], [9.16, 9.16, 14.76], [10.99, 7.33, 14.76], [7.33, 7.33, 17.35], [9.16, 9.16, 17.35], [9.06, 9.14, 20.05], [7.33, 7.3, 19.93], [7.32, 7.16, 23.05], [9.13, 9.12, 22.68], [2.68, 7.14, 46.7], [4.21, 9.92, 46.4], [2.82, 1.62, 46.44], [4.25, 4.42, 46.37], [2.52, 9.18, 46.65], [4.39, 0.72, 46.85], [2.65, 3.47, 46.51], [4.53, 6.21, 46.69], [5.36, 1.55, 45.16], [1.68, 4.24, 45.02], [10.83, 6.98, 45.1], [1.65, 9.79, 45.05], [5.34, 3.68, 44.97], [1.59, 6.2, 45.14], [10.8, 9.05, 45.04], [1.81, 0.78, 45.03], [2.55, 7.05, 43.43], [4.42, 9.75, 43.37], [2.62, 1.51, 43.38], [4.42, 4.34, 43.36], [2.55, 9.2, 43.39], [4.38, 0.72, 43.45], [2.6, 3.56, 43.37], [4.54, 6.32, 43.41], [5.31, 1.57, 41.76], [1.69, 4.24, 41.76], [10.85, 7.0, 41.76], [1.68, 9.83, 41.76], [5.31, 3.72, 41.76], [1.6, 6.19, 41.76], [10.84, 9.04, 41.76], [1.79, 0.82, 41.76], [2.56, 7.06, 40.12], [4.44, 9.74, 40.12], [2.6, 1.51, 40.12], [4.43, 4.34, 40.12], [2.56, 9.21, 40.12], [4.35, 0.7, 40.12], [2.6, 3.55, 40.12], [4.54, 6.32, 40.12], [5.31, 1.57, 38.48], [1.69, 4.24, 38.48], [10.85, 7.0, 38.48], [1.68, 9.83, 38.48], [5.31, 3.72, 38.48], [1.6, 6.19, 38.48], [10.84, 9.04, 38.48], [1.79, 0.82, 38.48], [2.56, 7.06, 36.84], [4.44, 9.74, 36.84], [2.6, 1.51, 36.84], [4.43, 4.34, 36.84], [2.56, 9.21, 36.84], [4.35, 0.7, 36.84], [2.6, 3.55, 36.84], [4.54, 6.32, 36.84], [5.31, 1.57, 35.2], [1.69, 4.24, 35.2], [10.85, 7.0, 35.2], [1.68, 9.83, 35.2], [5.31, 3.72, 35.2], [1.6, 6.19, 35.2], [10.84, 9.04, 35.2], [1.79, 0.82, 35.2], [2.56, 7.06, 33.56], [4.44, 9.74, 33.56], [2.6, 1.51, 33.56], [4.43, 4.34, 33.56], [2.56, 9.21, 33.56], [4.35, 0.7, 33.56], [2.6, 3.55, 33.56], [4.54, 6.32, 33.56], [5.31, 1.57, 31.92], [1.69, 4.24, 31.92], [10.85, 7.0, 31.92], [1.68, 9.83, 31.92], [5.31, 3.72, 31.92], [1.6, 6.19, 31.92], [10.84, 9.04, 31.92], [1.79, 0.82, 31.92], [2.56, 7.06, 30.28], [4.44, 9.74, 30.28], [2.6, 1.51, 30.28], [4.43, 4.34, 30.28], [2.56, 9.21, 30.28], [4.35, 0.7, 30.28], [2.6, 3.55, 30.28], [4.54, 6.32, 30.28], [5.29, 1.55, 28.58], [1.66, 4.24, 28.69], [10.86, 7.0, 28.67], [1.66, 9.84, 28.67], [5.32, 3.69, 28.69], [1.61, 6.19, 28.63], [10.83, 9.05, 28.69], [1.78, 0.82, 28.66], [2.63, 7.09, 26.98], [4.38, 9.78, 27.07], [2.54, 1.46, 26.95], [4.41, 4.27, 27.06], [2.57, 9.2, 27.07], [4.34, 0.74, 26.87], [2.59, 3.53, 27.05], [4.55, 6.24, 27.08], [5.33, 1.63, 25.19], [1.56, 4.44, 25.7], [0.08, 7.12, 25.7], [1.54, 9.84, 25.52], [5.3, 3.7, 25.48], [1.67, 6.25, 25.32], [10.88, 8.94, 25.6], [1.69, 0.7, 25.44], [8.17, 7.14, 46.7], [9.7, 9.92, 46.4], [8.31, 1.62, 46.44], [9.74, 4.42, 46.37], [8.02, 9.18, 46.65], [9.88, 0.72, 46.85], [8.14, 3.47, 46.51], [10.02, 6.21, 46.69], [10.86, 1.55, 45.16], [7.17, 4.24, 45.02], [5.33, 6.98, 45.1], [7.14, 9.79, 45.05], [10.83, 3.68, 44.97], [7.09, 6.2, 45.14], [5.31, 9.05, 45.04], [7.31, 0.78, 45.03], [8.05, 7.05, 43.43], [9.91, 9.75, 43.37], [8.12, 1.51, 43.38], [9.92, 4.34, 43.36], [8.04, 9.2, 43.39], [9.87, 0.72, 43.45], [8.09, 3.56, 43.37], [10.04, 6.32, 43.41], [10.81, 1.57, 41.76], [7.19, 4.24, 41.76], [5.35, 7.0, 41.76], [7.17, 9.83, 41.76], [10.8, 3.72, 41.76], [7.09, 6.19, 41.76], [5.34, 9.04, 41.76], [7.29, 0.82, 41.76], [8.06, 7.06, 40.12], [9.93, 9.74, 40.12], [8.1, 1.51, 40.12], [9.92, 4.34, 40.12], [8.06, 9.21, 40.12], [9.84, 0.7, 40.12], [8.09, 3.55, 40.12], [10.03, 6.32, 40.12], [10.81, 1.57, 38.48], [7.19, 4.24, 38.48], [5.35, 7.0, 38.48], [7.17, 9.83, 38.48], [10.8, 3.72, 38.48], [7.09, 6.19, 38.48], [5.34, 9.04, 38.48], [7.29, 0.82, 38.48], [8.06, 7.06, 36.84], [9.93, 9.74, 36.84], [8.1, 1.51, 36.84], [9.92, 4.34, 36.84], [8.06, 9.21, 36.84], [9.84, 0.7, 36.84], [8.09, 3.55, 36.84], [10.03, 6.32, 36.84], [10.81, 1.57, 35.2], [7.19, 4.24, 35.2], [5.35, 7.0, 35.2], [7.17, 9.83, 35.2], [10.8, 3.72, 35.2], [7.09, 6.19, 35.2], [5.34, 9.04, 35.2], [7.29, 0.82, 35.2], [8.06, 7.06, 33.56], [9.93, 9.74, 33.56], [8.1, 1.51, 33.56], [9.92, 4.34, 33.56], [8.06, 9.21, 33.56], [9.84, 0.7, 33.56], [8.09, 3.55, 33.56], [10.03, 6.32, 33.56], [10.81, 1.57, 31.92], [7.19, 4.24, 31.92], [5.35, 7.0, 31.92], [7.17, 9.83, 31.92], [10.8, 3.72, 31.92], [7.09, 6.19, 31.92], [5.34, 9.04, 31.92], [7.29, 0.82, 31.92], [8.06, 7.06, 30.28], [9.93, 9.74, 30.28], [8.1, 1.51, 30.28], [9.92, 4.34, 30.28], [8.06, 9.21, 30.28], [9.84, 0.7, 30.28], [8.09, 3.55, 30.28], [10.03, 6.32, 30.28], [10.77, 1.55, 28.57], [7.19, 4.24, 28.66], [5.39, 7.01, 28.69], [7.17, 9.85, 28.7], [10.78, 3.7, 28.62], [7.13, 6.2, 28.58], [5.35, 9.06, 28.7], [7.29, 0.84, 28.6], [8.13, 7.08, 26.89], [9.93, 9.77, 27.01], [8.05, 1.46, 26.86], [9.93, 4.28, 26.92], [8.09, 9.19, 27.11], [9.82, 0.74, 26.85], [8.08, 3.57, 26.94], [10.03, 6.24, 27.04], [10.81, 1.58, 25.15], [6.95, 4.5, 25.65], [5.49, 7.11, 25.69], [6.94, 9.86, 25.75], [10.88, 3.71, 25.28], [7.11, 6.33, 25.14], [5.35, 8.93, 25.67], [7.21, 0.63, 25.26]], "largest_force_eV_per_A": 0.078}, "run_times": ["structure search with the learned potential PET-MAD and D3 (350 atoms): 822 s on 16 vCPUs (Intel Xeon).", "r²SCAN+rVV10 potentials and edges of a bulk crystal in our DFT code, 2 runs (2 to 8 atoms): 3 to 13 s each on 16 vCPUs (AMD EPYC).", "HSE06 band edges of a bulk crystal in our DFT code, 2 runs (2 to 8 atoms): 4 to 9 s each on 16 vCPUs (AMD EPYC, Intel Xeon).", "r²SCAN+rVV10 relaxation of a slab in our DFT code, 3 runs (126 to 350 atoms): 46 to 629 s each on 16 vCPUs (AMD EPYC).", "r²SCAN+rVV10 single point of a slab in our DFT code, 3 runs (126 to 350 atoms): 83 to 357 s each on 16 vCPUs (AMD EPYC, Intel Xeon)."]}